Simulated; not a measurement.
{"material": "amorphous Si₈₈Y₁₂ oxynitride with 14% N", "family": "silicate, aluminate and oxynitride glasses", "design": {"Al": 0, "Mg": 0, "Sr": 0, "La": 0, "Y": 12, "Sc": 0, "Ta": 0, "Ti": 0, "nitrogen": 14}, "nominal_atomic_percent": {"Si": 31.28, "Y": 4.27, "O": 55.43, "N": 9.02}, "method": "One small cell of this glass, which a learned potential quenched from the melt. r²SCAN in the DFT code relaxed the atoms without spin, in a cell whose volume the potential had set, and HSE06 was run on the result. A gap lies between a cell's highest filled and lowest empty levels at Γ, so tail and defect states count. The formation energy is from the elements' crystals and O₂ and N₂ molecules, with no correction. The quench is many orders of magnitude faster than any real melt's, and the glass has no hydrogen or pores, so a deposited film may be denser or lighter. This composition may crystallise, unmix or lose nitrogen when it is really melted.", "check_against_measurements": "None of these values has been checked against measurements.", "atoms_in_the_cell": {"N": 8, "O": 44, "Si": 25, "Y": 4}, "shows_crystalline_order": false, "formation_energy_ev_per_atom": -2.676, "r2scan_gap_ev": 2.834, "hse06_gap_ev": 3.794, "relaxation": {"converged": true, "steps": 10, "energy_change_ev": -0.191, "largest_force_left_ev_per_angstrom": 0.037}, "structure_from_the_learned_potential": {"cubic_cell_side_angstrom": 10.454, "positions_angstrom": {"N": [[7.209, 6.467, 0.335], [6.168, 1.826, 4.086], [7.611, 0.94, 0.349], [5.573, 4.535, 3.3], [2.296, 0.557, 1.521], [5.286, 5.811, 8.195], [2.949, 3.124, 0.064], [9.046, 5.291, 4.626]], "O": [[7.31, 3.577, 5.828], [10.049, 6.528, 0.211], [3.134, 1.691, 6.285], [5.788, 8.73, 9.594], [1.235, 9.222, 3.16], [5.598, 8.229, 6.95], [4.677, 1.081, 0.327], [3.416, 8.624, 8.364], [2.224, 0.401, 9.344], [1.506, 8.786, 6.387], [1.664, 1.335, 4.09], [4.987, 0.159, 7.645], [4.314, 4.739, 5.824], [3.036, 4.327, 8.204], [9.969, 9.82, 4.842], [4.661, 6.975, 4.41], [7.615, 7.421, 8.366], [0.995, 7.426, 8.538], [1.679, 3.723, 5.317], [2.976, 5.308, 3.603], [9.725, 10.108, 7.366], [0.455, 1.732, 6.384], [5.868, 2.683, 9.288], [7.172, 6.162, 6.205], [9.613, 7.668, 3.411], [1.484, 8.541, 0.346], [3.488, 9.92, 4.009], [6.177, 2.969, 1.351], [2.075, 5.836, 10.279], [9.68, 7.593, 6.084], [10.328, 0.179, 0.115], [8.279, 1.266, 5.87], [9.166, 10.038, 2.274], [8.537, 4.408, 9.801], [8.73, 2.825, 3.697], [1.015, 6.302, 4.662], [0.506, 4.25, 3.058], [8.366, 8.886, 0.014], [0.6, 3.959, 9.128], [8.788, 4.871, 1.889], [2.895, 6.634, 6.807], [3.999, 2.289, 2.583], [9.19, 2.259, 8.22], [9.216, 4.713, 7.277]], "Si": [[9.483, 1.245, 6.981], [10.03, 9.24, 3.334], [1.75, 2.106, 5.525], [1.56, 4.797, 4.138], [9.515, 3.811, 8.609], [9.866, 6.739, 4.714], [2.214, 7.886, 7.614], [2.228, 0.129, 3.156], [4.564, 5.351, 4.28], [6.402, 6.853, 7.427], [3.388, 1.861, 1.118], [7.608, 2.333, 4.808], [8.687, 5.664, 0.48], [4.984, 9.088, 8.214], [2.122, 4.303, 9.649], [8.157, 4.914, 6.037], [9.32, 4.271, 3.269], [5.512, 2.945, 2.915], [1.018, 7.111, 10.153], [6.235, 1.753, 0.177], [1.451, 10.232, 0.152], [10.295, 9.091, 6.257], [7.235, 7.913, 9.891], [3.944, 5.373, 7.269], [8.806, 10.326, 0.652]], "Y": [[4.823, 0.59, 5.386], [5.922, 4.707, 10.16], [2.787, 7.777, 4.483], [3.703, 1.778, 8.604]]}}, "structure_relaxed_by_dft": {"cubic_cell_side_angstrom": 10.454, "positions_angstrom": {"N": [[7.176, 6.408, 0.294], [6.182, 1.8, 4.111], [7.591, 0.912, 0.294], [5.537, 4.504, 3.31], [2.287, 0.562, 1.491], [5.269, 5.863, 8.236], [2.989, 3.153, 0.079], [9.012, 5.304, 4.64]], "O": [[7.321, 3.565, 5.837], [10.042, 6.511, 0.211], [3.179, 1.692, 6.228], [5.803, 8.712, 9.593], [1.228, 9.226, 3.115], [5.62, 8.248, 6.955], [4.666, 1.092, 0.285], [3.424, 8.622, 8.38], [2.205, 0.427, 9.318], [1.508, 8.794, 6.397], [1.659, 1.305, 4.073], [4.986, 0.157, 7.657], [4.332, 4.755, 5.848], [3.066, 4.34, 8.225], [9.993, 9.836, 4.831], [4.715, 6.973, 4.425], [7.633, 7.431, 8.364], [0.993, 7.418, 8.534], [1.722, 3.703, 5.274], [2.963, 5.408, 3.65], [9.74, 10.122, 7.367], [0.495, 1.742, 6.382], [5.856, 2.754, 9.316], [7.121, 6.136, 6.215], [9.604, 7.687, 3.416], [1.469, 8.542, 0.327], [3.489, 9.892, 3.976], [6.146, 2.938, 1.37], [2.083, 5.845, 10.285], [9.645, 7.627, 6.084], [10.312, 0.162, 0.086], [8.325, 1.263, 5.853], [9.152, 10.056, 2.27], [8.628, 4.357, 9.84], [8.725, 2.84, 3.699], [0.976, 6.307, 4.696], [0.486, 4.292, 3.057], [8.377, 8.827, 0.061], [0.645, 3.94, 9.08], [8.743, 4.881, 1.903], [2.91, 6.658, 6.794], [3.994, 2.237, 2.603], [9.214, 2.251, 8.213], [9.195, 4.715, 7.306]], "Si": [[9.519, 1.26, 6.971], [10.026, 9.255, 3.31], [1.783, 2.091, 5.49], [1.546, 4.821, 4.145], [9.542, 3.798, 8.617], [9.827, 6.756, 4.721], [2.22, 7.896, 7.622], [2.232, 0.116, 3.126], [4.59, 5.354, 4.305], [6.41, 6.869, 7.454], [3.406, 1.849, 1.113], [7.623, 2.332, 4.814], [8.667, 5.631, 0.465], [4.996, 9.087, 8.228], [2.13, 4.305, 9.658], [8.147, 4.91, 6.066], [9.299, 4.289, 3.271], [5.506, 2.911, 2.928], [1.001, 7.107, 10.149], [6.244, 1.77, 0.158], [1.439, 10.245, 0.128], [10.296, 9.109, 6.245], [7.239, 7.882, 9.896], [3.958, 5.395, 7.288], [8.78, 10.313, 0.628]], "Y": [[4.85, 0.531, 5.364], [5.68, 4.739, 10.27], [2.82, 7.724, 4.451], [3.731, 1.798, 8.606]]}}, "run_times": ["a learned potential's quench at 7 K/ps in LAMMPS, 4 melts to a run, 4 runs (397 to 402 atoms): 2,911 to 4,230 s each on 4 vCPUs (AMD EPYC, Intel Xeon).", "a learned potential's quench of 6 small cells in LAMMPS (79 atoms): 269 s on 4 vCPUs (AMD EPYC).", "r²SCAN relaxation, 6 runs (79 to 81 atoms): 29 to 46 s each on 16 vCPUs (AMD EPYC, Intel Xeon).", "r²SCAN single point, 6 runs (79 to 81 atoms): 5 to 9 s each on 16 vCPUs (AMD EPYC, Intel Xeon).", "HSE06 single point, 6 runs (79 to 81 atoms): 12 to 59 s each on 16 vCPUs (AMD EPYC, Intel Xeon)."]}